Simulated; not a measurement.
{"property": "segregation of a dopant, solute or vacancy to a planar fault", "host": "MoSi2", "host_structure": "C11b", "fault": "stacking fault on (1 1 0), with a shift of 1/4[1 -1 1]", "guest": "Ti on a site of Mo", "series": ["Guests on sites of Mo at the stacking fault on (1 1 0), with a shift of 1/4[1 -1 1] in C11b MoSi2"], "definition": "A segregation energy is that of the cell with the guest at a site, less that with it at the reference, 12.4 Å from the fault's middle. A negative one means that the fault binds the guest.", "method": "r²SCAN, with plane waves and PAW, in a fixed periodic cell of 132 sites, in which the faults lie 25 Å apart and the guest 9.0 Å from its images. The learned potential PET-MAD, which knows no charge, relaxed 15 starts, with the guest or its neighbours pushed off each site. r²SCAN relaxed every atom, from each ideal site, keeping each start's symmetry. The plane waves faded out smoothly about a cutoff of 450 eV, with Gaussian smearing of 0.2 eV, and energies are taken to zero width. It was relaxed on 3×3×1 k-points, and its energy is on 8×8×2. The DFT code's search for lower electronic states ran on each final structure, on the coarser mesh, and included magnetic ones. PBEsol and RPBE repeated the main sites as single points on r²SCAN's structures, at 330 and 330 eV. The structures were scaled by 0.998 for PBEsol and 1.010 for RPBE, which brings the pure host to that functional's own volume. There is no spin–orbit coupling, and no vibration or temperature. Neighbours are listed out to 3.14 Å, or to 1.22 times the nearest one's distance if that is more.", "known_errors": "These segregation energies haven't been checked against measurements. Wider or longer cells, or denser k-meshes, moved the energies of ten substitutional solutes in nonmagnetic elemental metals by 0.005 eV (5%) on average, and at most by 0.02. Larger cells weren't tried in compounds. A search with three times the starts and no symmetry changed one of 13 cases drawn at random, none of them an interstitial, by over 0.01 eV. That was Ni in TiN, by 0.06, which can leave its site in several directions. A metal's expansion is an estimate, corrected by the finer mesh's stress and a guessed stiffness, and can differ by 0.05 Å from its relaxed structure's.", "segregation_energy_on_the_site_nearest_the_fault's_middle_eV": {"r2SCAN": -0.307, "PBEsol": -0.26, "RPBE": -0.254}, "agreement": "The methods agree on the sign. They span 0.053, or 19% of their mean size.", "sites": [{"height_ang": -1.1, "segregation_energy_eV": {"r2SCAN": -0.307, "PBEsol": -0.26, "RPBE": -0.254}, "r2SCAN": {"without_the_guest": {"neighbours_ang": "2 Si at 2.573, 4 Si at 2.595, 2 Si at 2.606, 2 Si at 2.630", "bader_charge_e": 0.14}, "neighbours_ang": "2 Si at 2.545, 4 Si at 2.577, 2 Si at 2.590, 2 Si at 2.647, 2 Mo at 3.141", "move_off_the_site_ang": 0.02, "bader_charge_e": 1.2, "segregation_on_the_coarser_mesh_eV": -0.353}}, {"height_ang": -3.35, "segregation_energy_eV": {"r2SCAN": -0.202, "PBEsol": -0.185, "RPBE": -0.184}, "r2SCAN": {"without_the_guest": {"neighbours_ang": "2 Si at 2.596, 2 Si at 2.601, 2 Si at 2.607, 2 Si at 2.612, 2 Si at 2.623", "bader_charge_e": 0.16}, "neighbours_ang": "2 Si at 2.571, 4 Si at 2.591, 2 Si at 2.596, 2 Si at 2.610", "move_off_the_site_ang": 0.02, "bader_charge_e": 1.17, "segregation_on_the_coarser_mesh_eV": -0.232}}, {"height_ang": -5.61, "segregation_energy_eV": {"r2SCAN": -0.055}, "r2SCAN": {"without_the_guest": {"neighbours_ang": "2 Si at 2.597, 4 Si at 2.603, 2 Si at 2.609, 2 Si at 2.624", "bader_charge_e": 0.16}, "neighbours_ang": "2 Si at 2.579, 4 Si at 2.590, 4 Si at 2.593", "move_off_the_site_ang": 0.0, "bader_charge_e": 1.17, "segregation_on_the_coarser_mesh_eV": -0.072}}, {"height_ang": -10.15, "segregation_energy_eV": {"r2SCAN": -0.001}, "r2SCAN": {"without_the_guest": {"neighbours_ang": "8 Si at 2.604, 2 Si at 2.622", "bader_charge_e": 0.16}, "neighbours_ang": "6 Si at 2.588, 4 Si at 2.593", "move_off_the_site_ang": 0.0, "bader_charge_e": 1.17, "segregation_on_the_coarser_mesh_eV": 0.0}}, {"height_ang": -12.41, "role": "the reference", "stands_at_eV": 0.0, "r2SCAN": {"without_the_guest": {"neighbours_ang": "8 Si at 2.604, 2 Si at 2.622", "bader_charge_e": 0.16}, "neighbours_ang": "6 Si at 2.588, 4 Si at 2.593", "move_off_the_site_ang": 0.0, "bader_charge_e": 1.17}}], "relaxation_volume_at_the_reference_from_the_cell's_pressure_r2SCAN_ang3": 1.4, "clean_fault_r2SCAN": {"energy_mJ_per_m2": 323, "expansion_along_the_normal_ang": -0.08, "volume_for_each_site_ang3": 13.32}, "perfect_crystal_r2SCAN": {"space_group": "I4/mmm (139)", "unstrained_cell_to_which_the_indices_refer": {"a_ang": 3.202, "b_ang": 3.202, "c_ang": 7.818, "alpha": 90.0, "beta": 90.0, "gamma": 90.0}, "bulk_modulus_at_fixed_shape_and_sites_GPa": 222}, "structures_r2SCAN": {"about": "The atoms are those nearest the guest, in Å from it, with z along the fault's normal.", "cell_ang": [[9.035, 0.0, 0.0], [4.496, 7.837, 0.0], [-2.259, 0.0, 24.824]], "at_a_height_of_-1.1_ang": ["Ti 0.000 0.000 0.000", "Si 0.025 -1.334 2.168", "Si -0.024 1.335 2.167", "Si -2.213 -1.316 -0.029", "Si 2.213 1.315 -0.030", "Si 0.017 2.578 -0.019", "Si -0.016 -2.579 -0.019", "Si 1.115 0.646 -2.246", "Si -1.114 -0.647 -2.246", "Si -2.291 1.327 -0.027", "Si 2.291 -1.327 -0.027", "Mo -2.259 0.001 2.182", "Mo 2.259 -0.001 2.182", "Mo -1.138 1.953 -2.266", "Mo 1.139 -1.954 -2.266", "Si -2.254 2.612 2.190", "Si 2.254 -2.612 2.189", "Si -2.271 -2.602 2.186", "Si 2.271 2.603 2.186", "Si 1.135 3.269 -2.274", "Si -1.135 -3.270 -2.273", "Si -3.409 0.646 -2.273", "Si 3.410 -0.647 -2.273", "Mo 2.249 3.918 -0.024", "Mo 4.518 0.000 -0.016", "Mo -3.390 -1.967 -2.277", "Mo 3.391 1.967 -2.277", "Mo 0.000 0.000 -4.537", "Si -1.149 0.651 4.427", "Si 1.150 -0.650 4.427"], "at_the_reference": ["Ti 0.000 0.000 0.000", "Si -2.239 -1.296 0.000", "Si 2.239 1.296 0.000", "Si -1.111 -0.643 2.249", "Si -1.111 -0.643 -2.248", "Si 1.111 0.643 2.248", "Si 1.111 0.643 -2.249", "Si -0.016 2.593 0.000", "Si -2.241 1.304 0.000", "Si 2.241 -1.304 0.000", "Si 0.016 -2.593 0.000", "Mo -1.140 1.968 2.282", "Mo -1.140 1.968 -2.282", "Mo 1.140 -1.968 2.282", "Mo 1.140 -1.968 -2.282", "Si -3.404 0.648 2.262", "Si 1.132 3.275 2.262", "Si -3.404 0.648 -2.262", "Si 1.132 3.275 -2.262", "Si -1.132 -3.275 2.262", "Si 3.404 -0.648 2.262", "Si -1.132 -3.275 -2.262", "Si 3.404 -0.648 -2.262", "Mo 2.248 3.918 0.000", "Mo 4.517 0.000 0.000", "Mo -3.386 -1.961 2.277", "Mo -3.386 -1.961 -2.277", "Mo 3.386 1.961 2.277", "Mo 3.386 1.961 -2.277", "Mo 0.000 0.000 -4.543"]}, "run_times": ["r²SCAN relaxation of the perfect crystal, in the DFT code (3 atoms): 56 s on 8 vCPUs (AMD EPYC).", "a search of a boundary's structures on the learned potential PET-MAD (33 atoms): 34 s on 16 vCPUs (Intel Xeon).", "r²SCAN relaxation of a fault, with single points of it and of the perfect crystal, in the DFT code (33 atoms): 749 s on 16 vCPUs (AMD EPYC).", "a search of a guest's sites and forms on the learned potential PET-MAD (132 atoms): 44 s on 16 vCPUs (AMD EPYC).", "r²SCAN runs of the wide cell without a guest, in the DFT code, 2 runs (132 atoms): 143 to 306 s each on 16 vCPUs (AMD EPYC).", "r²SCAN relaxation and single point of a guest at one site, in the DFT code, 5 runs (132 atoms): 494 to 2,150 s each on 16 vCPUs (AMD EPYC, Intel Xeon).", "PBEsol search for the perfect crystal's volume, in the DFT code (3 atoms): 12 s on 8 vCPUs (AMD EPYC).", "PBEsol single points on r²SCAN's structures, in the DFT code, 3 runs (132 atoms): 174 to 271 s each on 16 vCPUs (AMD EPYC).", "RPBE search for the perfect crystal's volume, in the DFT code (3 atoms): 15 s on 8 vCPUs (AMD EPYC).", "RPBE single points on r²SCAN's structures, in the DFT code, 3 runs (132 atoms): 225 to 542 s each on 16 vCPUs (AMD EPYC, Intel Xeon 6975P-C)."]}